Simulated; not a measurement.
{"material": "C2/m HgCdO₂(11-1) on P-4m2 AlGaAs₂(100) [zincblende (110)]", "family": "junctions of semiconductors and insulators", "design": {"substrate": "AlGaAs2", "film": "HgCdO2", "fit": 1}, "method": "One abrupt interface between two stoichiometric slabs in vacuum, at 0 K, with the film strained to the substrate. Indices are on the axes of each space group's standard setting. Each crystal was relaxed beforehand in r²SCAN+rVV10 in VASP. The learned potential PET-MAD ranked its faces and endings, and with D3 chose the arrangement, and but for magnetic metals and some other magnets set the film's thinning and inner displacements and each slab's far face, which DFT holds as they are. r²SCAN+rVV10 in our DFT code (PAW, 480 eV, dipole correction) relaxed up to 6 Å on each side of the interface, and the same atoms of each slab alone, for up to three pairs of endings. The values are those of the pair with the highest work of separation less the cost of its two cuts, which is the potential's less what the bare slabs gain in DFT. Band edges are those of the unstrained bulk crystals in HSE06, plus any spin–orbit shift from r²SCAN in VASP, lined up by the atoms' potentials in each slab's middle, and followed to the interface along any field there.", "check_against_measurements": {"summary": "The valence offsets were compared with published measurements on 103 pairs, whatever face was measured, and the conduction offsets on 40, many of them derived from measured gaps. They were 0.91 and 0.93 eV off (root mean square). Half of the valence offsets were within 0.38 eV, but 19 missed by over 1 eV, and the worst by 3.9 eV. Sorted afterwards, those with a face that is said to be made neutral by a partly filled plane, or with a warning of a field, did no better than predicting no change, and those with a gap of over 6 eV were about 1.2 eV off. The work and the dipole are unchecked. About a fifth of the library was added after this comparison: most of its magnets, ordered alloys and semimetals, every crystal of over 24 atoms, and those with Pr, Nd or a noble gas.", "properties": {"valence offset": {"bar": "missed, with a mean error in a change of 0.92 eV, against a bar of 0.35 and 1.76 for predicting no change", "least_change_taken_as_resolved": "0.95 eV"}, "conduction offset": {"bar": "missed, with a mean error in a change of 0.70 eV, against a bar of 0.35 and 1.42 for predicting no change", "least_change_taken_as_resolved": "0.95 eV"}}}, "known_limit": "Our DFT code often warns that a k-mesh, which is shifted off Γ, lacks the crystal's symmetry. For 107 bulk crystals with that warning, the HSE06 gaps were within 0.1 eV of VASP's. Its effect on the slabs is untested.", "warnings": ["Under this face, AlGaAs₂'s ordered cell has planes with unlike shares of Ga and Al, where a random alloy's are alike. So its bare levels and the values belong to this ordering and ending, and needn't be the alloy's.", "AlGaAs₂ is a small ordered cell, which stands for a crystal whose mixed atoms are usually disordered. Its gap and band edges may differ from a random one's by a few tenths of an eV.", "Nothing tests how far the two crystals would react in time, or whether this interface could be grown. Other faces, endings or oxygen contents can give very different values."], "caution": "Some of these results are doubtful; see the notes after them.", "substrate": {"formula": "AlGaAs2", "space_group": "P-4m2", "lattice_lengths_A": [3.996, 3.996, 5.672], "face": "(100)", "cells_in_the_ending": 1, "outer_planes_before_relaxing": "AlAs, GaAs at 2.0 Å", "on_the_relaxed_bare_face": "each element's outermost atom lies at a depth of 0.0 Å for As, 0.7 Å for Al and 2.1 Å for Ga", "hse06_gap_eV": 1.75, "r2scan_rvv10_gap_without_spin_orbit_coupling_eV": 1.46, "spin_orbit_coupling_included": true, "bare_ionisation_energy_eV": 5.41, "bare_electron_affinity_eV": 3.66}, "film": {"formula": "HgCdO2", "space_group": "C2/m", "lattice_lengths_A": [6.019, 3.463, 6.466], "face": "(11-1)", "cells_in_the_ending": 1, "outer_planes_before_relaxing": "O, HgCd at 0.6 Å, O at 1.1 Å, O at 2.8 Å", "on_the_relaxed_bare_face": "each element's outermost atom lies at a depth of 0.0 Å for O, 0.5 Å for Hg and 0.6 Å for Cd", "note": "The lattice lengths are the unstrained crystal's, and the bare levels the strained film's.", "hse06_gap_eV": 1.85, "r2scan_rvv10_gap_without_spin_orbit_coupling_eV": 0.79, "spin_orbit_coupling_included": true, "bare_ionisation_energy_eV": 6.31, "bare_electron_affinity_eV": 4.46}, "fit": "4 cells of HgCdO₂(11-1) on 4 of AlGaAs₂(100), with [1-10] along [011], in 90.7 Å² and 224 atoms; the film is strained by +1.3% and −2.9% in the plane and +0.9% along its normal", "values": {"valence_offset_eV": -1.55, "conduction_offset_eV": -1.45, "work_of_separation_J_per_m2": 1.41, "shortest_distance_across_A": 1.75, "interface_dipole_eV": -0.64, "alignment": "staggered (type II), with the lower conduction edge in HgCdO₂ and the higher valence edge in AlGaAs₂"}, "standard_errors": {"valence_offset_eV": 0.2, "conduction_offset_eV": 0.2, "interface_dipole_eV": 0.2}, "definitions": {"valence_offset_eV": "The film's valence edge less the substrate's.", "conduction_offset_eV": "The film's conduction edge less the substrate's.", "work_of_separation_J_per_m2": "The energy to part the interface into two relaxed slabs, with the film still strained.", "shortest_distance_across_A": "The shortest distance between an atom of the substrate and one of the film.", "interface_dipole_eV": "How far joining raises the film's levels against the substrate's, from where a common vacuum level puts them.", "standard_errors": "Rough allowances for tied endings, a field in a slab, charge in r²SCAN's bands or a semimetal's gap on the k-mesh. They aren't statistical, and leave out the method's own error."}, "search": ["the learned potential PET-MAD, with D3's dispersion, relaxed 32 placings of 2 pairs of endings, and has a work of separation of 1.38 J/m² for this one", "AlGaAs₂ ends, before relaxing and in one cell of its face, in AlAs, GaAs at 2.0 Å", "HgCdO₂ ends, before relaxing and in one cell of its face, in O, HgCd at 0.6 Å, O at 1.1 Å, O at 2.8 Å", "AlGaAs₂'s indices are on its ordered cell's axes, and its (100) is the (110) face of its parent zincblende"], "other_endings": ["in the same DFT with AlGaAs₂ ending in GaAs, AlAs at 2.0 Å, which ranks 0.66 J/m² behind: valence offset −1.07 eV, conduction offset −0.97 eV, dipole −0.27 eV and work of separation 0.75 J/m², with a bare ionisation energy of 5.51 eV for AlGaAs₂ and O–Ga nearest across (its joined cell's furthest atom, of O, moved 1.51 Å; less sure, for a rearranged joined cell)"], "bonding": "shortest distance across 1.75 Å (O–Al, the film's atom first); contacts within 1.17 times their covalent radii and 0.7 Å of both atoms' shortest: O–Al 4.4 per nm² at 1.75–1.83 Å, Hg–As 1.1 per nm² at 2.53 Å, Cd–As 2.2 per nm² at 2.84–3.02 Å", "structure": {"cell_A": [[3.996, 5.672, 0.0], [-11.988, 5.672, 0.0], [0.0, 0.0, 60.48]], "symbols": "Ga As Al As Ga As Al As Ga As Al As Ga As Al As Ga As Al As Ga As Al As Ga As Al As Ga As Al As Ga As Al As Ga As Al As Ga As Al As Ga As Al As Ga As Al As Ga As Al As Ga As Al As Ga As Al As Ga As Al As Ga As Al As Ga As Al As Ga As Al As Ga As Al As Ga As Al As Ga As Al As Ga As Al As O Hg Cd O O Hg Cd O O Hg Cd O O Hg Cd O O Hg Cd O O Hg Cd O O Hg Cd O O Hg Cd O O Hg Cd O O Hg Cd O O Hg Cd O O Hg Cd O O Hg Cd O O Hg Cd O O Hg Cd O O Hg Cd O O Hg Cd O O Hg Cd O O Hg Cd O O Hg Cd O O Hg Cd O O Hg Cd O O Hg Cd O O Hg Cd O O Hg Cd O O Hg Cd O O Hg Cd O O Hg Cd O O Hg Cd O O Hg Cd O O Hg Cd O O Hg Cd O", "substrate_atoms": 96, "positions_from_the_learned_potential_A": [[-7.99, 5.25, 8.31], [-6.0, 9.75, 7.62], [-5.99, 8.52, 9.75], [-7.99, 7.1, 9.87], [-7.99, 5.65, 11.87], [-5.99, 9.89, 11.82], [-5.99, 8.51, 13.85], [-7.99, 7.09, 13.85], [-7.99, 5.67, 15.84], [-5.99, 9.92, 15.84], [-5.99, 8.51, 17.84], [-7.99, 7.09, 17.84], [-7.99, 5.67, 19.84], [-5.99, 9.92, 19.84], [-5.99, 8.51, 21.84], [-7.99, 7.09, 21.84], [-7.99, 5.67, 23.84], [-5.99, 9.92, 23.84], [-5.97, 8.51, 25.84], [-7.99, 7.13, 25.76], [-7.94, 5.67, 27.7], [-5.95, 9.94, 27.82], [-5.99, 8.57, 29.84], [-7.98, 7.2, 29.56], [-4.0, 5.25, 8.31], [-6.0, 4.08, 7.62], [-5.99, 2.85, 9.75], [-4.0, 7.1, 9.87], [-3.99, 5.65, 11.87], [-5.99, 4.22, 11.82], [-2.0, 8.51, 13.85], [-4.0, 7.09, 13.85], [-4.0, 5.67, 15.84], [-5.99, 4.25, 15.84], [-2.0, 8.51, 17.84], [-4.0, 7.09, 17.84], [-4.0, 5.67, 19.84], [-5.99, 4.25, 19.84], [-2.0, 8.51, 21.84], [-4.0, 7.09, 21.84], [-4.0, 5.67, 23.84], [-5.99, 4.25, 23.84], [-5.98, 2.83, 25.85], [-3.99, 7.09, 25.85], [-4.0, 5.71, 27.92], [-5.98, 4.24, 27.84], [-1.96, 8.47, 29.86], [-3.98, 7.0, 30.02], [-7.99, 10.93, 8.31], [1.99, 4.08, 7.62], [2.0, 2.85, 9.75], [-0.0, 1.43, 9.87], [-7.99, 11.33, 11.87], [2.0, 4.22, 11.82], [2.0, 2.84, 13.85], [-0.0, 1.42, 13.85], [0.0, 0.0, 15.84], [2.0, 4.25, 15.84], [2.0, 2.84, 17.84], [-0.0, 1.42, 17.84], [0.0, 0.0, 19.84], [2.0, 4.25, 19.84], [2.0, 2.84, 21.84], [-0.0, 1.42, 21.84], [0.0, 0.0, 23.84], [2.0, 4.25, 23.84], [1.97, 2.83, 25.83], [-0.02, 1.42, 25.83], [-7.99, 11.34, 27.85], [1.99, 4.25, 27.79], [1.86, 2.77, 29.74], [0.01, 1.28, 29.88], [-0.0, 5.25, 8.31], [-2.0, 4.08, 7.62], [-2.0, 2.85, 9.75], [-0.0, 7.1, 9.87], [0.0, 5.65, 11.87], [-2.0, 4.22, 11.82], [-2.0, 2.84, 13.85], [-0.0, 7.09, 13.85], [-0.0, 5.67, 15.84], [-2.0, 4.25, 15.84], [-2.0, 2.84, 17.84], [-0.0, 7.09, 17.84], [-0.0, 5.67, 19.84], [-2.0, 4.25, 19.84], [-2.0, 2.84, 21.84], [-0.0, 7.09, 21.84], [-0.0, 5.67, 23.84], [-2.0, 4.25, 23.84], [-2.01, 2.85, 25.86], [-0.0, 7.09, 25.82], [-0.02, 5.69, 27.86], [-2.01, 4.26, 27.86], [-2.04, 2.75, 29.8], [-0.01, 6.98, 29.88], [-1.22, 3.97, 52.86], [-4.82, 6.91, 52.42], [-3.25, 3.3, 52.31], [-3.43, 5.59, 51.94], [-3.03, 3.17, 50.04], [-1.68, 1.85, 49.52], [-3.19, 5.4, 49.59], [-5.32, 4.78, 49.0], [-2.8, 5.19, 47.33], [-1.5, 3.82, 46.73], [-4.99, 4.53, 46.73], [-5.19, 6.71, 46.12], [-4.57, 4.37, 44.47], [-3.27, 3.01, 43.87], [-4.77, 6.55, 43.87], [-1.97, 1.64, 43.26], [-4.34, 6.39, 41.61], [-3.04, 5.03, 41.01], [-1.54, 1.48, 41.01], [-1.74, 3.66, 40.4], [-6.12, 5.58, 38.75], [-4.81, 4.21, 38.15], [-1.32, 3.5, 38.15], [-3.51, 2.84, 37.54], [-0.92, 3.32, 35.82], [-4.64, 6.04, 35.17], [-3.01, 2.69, 35.39], [-3.33, 4.71, 34.4], [-2.11, 3.47, 31.44], [-7.14, 5.56, 31.29], [-3.05, 5.38, 32.26], [-3.45, 7.49, 33.43], [-8.22, 5.39, 52.86], [0.17, 2.66, 52.42], [-6.25, 10.39, 52.31], [-10.42, 7.01, 51.94], [-6.03, 10.26, 50.04], [-4.68, 8.94, 49.52], [-10.18, 6.82, 49.59], [-0.33, 0.52, 49.0], [-9.79, 6.61, 47.33], [-8.49, 5.24, 46.73], [0.0, 0.28, 46.73], [-0.2, 2.45, 46.12], [-11.56, 5.79, 44.47], [-6.26, 10.1, 43.87], [0.23, 2.3, 43.87], [-4.96, 8.73, 43.26], [0.65, 2.14, 41.61], [-10.03, 6.44, 41.01], [-4.54, 8.57, 41.01], [-8.73, 5.08, 40.4], [-1.12, 1.32, 38.75], [-11.81, 5.63, 38.15], [-8.31, 4.92, 38.15], [-6.51, 9.93, 37.54], [-8.07, 4.63, 35.85], [0.39, 1.91, 35.35], [-6.15, 9.65, 35.4], [-10.3, 6.19, 34.84], [-6.27, 9.46, 31.4], [-1.45, 1.75, 32.42], [-10.41, 6.11, 32.53], [1.95, 3.62, 31.26], [0.78, 6.81, 52.86], [-6.82, 4.08, 52.42], [-1.25, 6.14, 52.31], [-5.42, 2.76, 51.94], [-1.03, 6.01, 50.04], [0.31, 4.68, 49.52], [-5.18, 2.56, 49.59], [-3.33, 7.61, 49.0], [-4.8, 2.35, 47.33], [0.5, 6.66, 46.73], [-3.0, 7.37, 46.73], [-7.19, 3.87, 46.12], [-2.57, 7.21, 44.47], [-1.27, 5.84, 43.87], [-6.77, 3.71, 43.87], [0.03, 4.47, 43.26], [-6.34, 3.56, 41.61], [-1.04, 7.86, 41.01], [0.45, 4.32, 41.01], [0.26, 6.49, 40.4], [-4.12, 8.41, 38.75], [-2.82, 7.05, 38.15], [0.68, 6.34, 38.15], [-1.51, 5.68, 37.54], [1.08, 6.12, 35.84], [-6.59, 3.39, 35.46], [-1.11, 5.54, 35.27], [-1.1, 7.84, 34.96], [-0.94, 5.82, 33.0], [-4.84, 8.53, 32.54], [-1.27, 7.97, 32.79], [-5.86, 3.8, 31.33], [-6.22, 8.22, 52.86], [2.17, 5.5, 52.42], [-8.24, 7.56, 52.31], [-8.42, 9.85, 51.94], [-8.02, 7.43, 50.04], [-6.68, 6.1, 49.52], [-8.18, 9.65, 49.59], [1.67, 3.36, 49.0], [-7.79, 9.44, 47.33], [-6.49, 8.08, 46.73], [2.0, 3.11, 46.73], [1.8, 5.29, 46.12], [-9.56, 8.63, 44.47], [-8.26, 7.26, 43.87], [2.23, 5.13, 43.87], [-6.96, 5.89, 43.26], [2.65, 4.98, 41.61], [-8.04, 9.28, 41.01], [-6.54, 5.73, 41.01], [-6.74, 7.91, 40.4], [0.88, 4.16, 38.75], [-9.81, 8.46, 38.15], [-6.31, 7.75, 38.15], [-8.51, 7.1, 37.54], [-5.98, 7.39, 35.81], [2.45, 4.8, 35.27], [-8.13, 6.82, 35.22], [-8.19, 9.08, 34.71], [-8.33, 6.71, 32.86], [0.48, 4.85, 31.95], [-8.29, 8.95, 32.53], [3.42, 5.76, 33.1]], "relaxed_positions_A": [[-7.99, 5.25, 8.31], [-6.0, 9.75, 7.62], [-5.99, 8.52, 9.75], [-7.99, 7.1, 9.87], [-7.99, 5.65, 11.87], [-5.99, 9.89, 11.82], [-5.99, 8.51, 13.85], [-7.99, 7.09, 13.85], [-7.99, 5.67, 15.84], [-5.99, 9.92, 15.84], [-5.99, 8.51, 17.84], [-7.99, 7.09, 17.84], [-7.99, 5.67, 19.84], [-5.99, 9.92, 19.84], [-5.99, 8.51, 21.84], [-7.99, 7.09, 21.84], [-7.99, 5.67, 23.84], [-5.99, 9.92, 23.84], [-5.96, 8.51, 25.84], [-7.98, 7.13, 25.77], [-7.93, 5.67, 27.69], [-5.94, 9.95, 27.83], [-5.99, 8.6, 29.86], [-7.98, 7.21, 29.58], [-4.0, 5.25, 8.31], [-6.0, 4.08, 7.62], [-5.99, 2.85, 9.75], [-4.0, 7.1, 9.87], [-3.99, 5.65, 11.87], [-5.99, 4.22, 11.82], [-2.0, 8.51, 13.85], [-4.0, 7.09, 13.85], [-4.0, 5.67, 15.84], [-5.99, 4.25, 15.84], [-2.0, 8.51, 17.84], [-4.0, 7.09, 17.84], [-4.0, 5.67, 19.84], [-5.99, 4.25, 19.84], [-2.0, 8.51, 21.84], [-4.0, 7.09, 21.84], [-4.0, 5.67, 23.84], [-5.99, 4.25, 23.84], [-5.98, 2.84, 25.84], [-3.98, 7.08, 25.87], [-3.99, 5.71, 27.92], [-5.97, 4.24, 27.85], [-1.94, 8.49, 29.87], [-3.97, 7.03, 30.03], [-7.99, 10.93, 8.31], [1.99, 4.08, 7.62], [2.0, 2.85, 9.75], [-0.0, 1.43, 9.87], [-7.99, 11.33, 11.87], [2.0, 4.22, 11.82], [2.0, 2.84, 13.85], [0.0, 1.42, 13.85], [0.0, 0.0, 15.84], [2.0, 4.25, 15.84], [2.0, 2.84, 17.84], [0.0, 1.42, 17.84], [0.0, 0.0, 19.84], [2.0, 4.25, 19.84], [2.0, 2.84, 21.84], [0.0, 1.42, 21.84], [0.0, 0.0, 23.84], [2.0, 4.25, 23.84], [1.98, 2.84, 25.83], [-0.01, 1.41, 25.85], [-7.98, 11.34, 27.86], [2.0, 4.26, 27.81], [1.87, 2.79, 29.75], [0.02, 1.28, 29.93], [-0.0, 5.25, 8.31], [-2.0, 4.08, 7.62], [-2.0, 2.85, 9.75], [-0.0, 7.1, 9.87], [0.0, 5.65, 11.87], [-2.0, 4.22, 11.82], [-2.0, 2.84, 13.85], [0.0, 7.09, 13.85], [0.0, 5.67, 15.84], [-2.0, 4.25, 15.84], [-2.0, 2.84, 17.84], [0.0, 7.09, 17.84], [0.0, 5.67, 19.84], [-2.0, 4.25, 19.84], [-2.0, 2.84, 21.84], [0.0, 7.09, 21.84], [0.0, 5.67, 23.84], [-2.0, 4.25, 23.84], [-2.0, 2.84, 25.86], [0.0, 7.08, 25.83], [-0.01, 5.67, 27.84], [-2.0, 4.26, 27.87], [-2.04, 2.76, 29.82], [-0.0, 6.99, 29.88], [-1.24, 3.97, 52.81], [-4.84, 6.91, 52.37], [-3.27, 3.3, 52.26], [-3.45, 5.59, 51.89], [-3.05, 3.17, 49.99], [-1.7, 1.84, 49.47], [-3.21, 5.4, 49.54], [-5.35, 4.77, 48.95], [-2.82, 5.19, 47.28], [-1.52, 3.82, 46.68], [-5.01, 4.53, 46.68], [-5.21, 6.7, 46.07], [-4.59, 4.37, 44.42], [-3.29, 3.0, 43.82], [-4.79, 6.55, 43.82], [-1.99, 1.64, 43.21], [-4.36, 6.39, 41.56], [-3.06, 5.02, 40.96], [-1.56, 1.48, 40.96], [-1.76, 3.66, 40.35], [-6.14, 5.58, 38.7], [-4.83, 4.21, 38.1], [-1.34, 3.5, 38.1], [-3.53, 2.84, 37.49], [-0.93, 3.3, 35.79], [-4.65, 6.04, 35.14], [-3.01, 2.67, 35.34], [-3.34, 4.71, 34.37], [-2.13, 3.51, 31.43], [-7.13, 5.53, 31.26], [-3.1, 5.41, 32.2], [-3.46, 7.55, 33.5], [-8.24, 5.39, 52.81], [0.15, 2.66, 52.37], [-6.27, 10.39, 52.26], [-10.44, 7.01, 51.89], [-6.05, 10.26, 49.99], [-4.7, 8.93, 49.47], [-10.2, 6.81, 49.54], [-0.35, 0.52, 48.95], [-9.81, 6.61, 47.28], [-8.51, 5.24, 46.68], [-0.02, 0.27, 46.68], [-0.22, 2.45, 46.07], [-11.58, 5.79, 44.42], [-6.28, 10.09, 43.82], [0.21, 2.29, 43.82], [-4.98, 8.72, 43.21], [0.63, 2.14, 41.56], [-10.05, 6.44, 40.96], [-4.56, 8.57, 40.96], [-8.75, 5.07, 40.35], [-1.14, 1.32, 38.7], [-11.83, 5.63, 38.1], [-8.33, 4.92, 38.1], [-6.53, 9.93, 37.49], [-8.07, 4.62, 35.83], [0.37, 1.86, 35.3], [-6.15, 9.64, 35.35], [-10.3, 6.15, 34.77], [-6.27, 9.5, 31.42], [-1.53, 1.81, 32.47], [-10.46, 6.15, 32.42], [1.96, 3.62, 31.28], [0.75, 6.8, 52.81], [-6.84, 4.08, 52.37], [-1.27, 6.14, 52.26], [-5.44, 2.76, 51.89], [-1.05, 6.01, 49.99], [0.29, 4.68, 49.47], [-5.21, 2.56, 49.54], [-3.35, 7.61, 48.95], [-4.82, 2.35, 47.28], [0.48, 6.66, 46.68], [-3.02, 7.36, 46.68], [-7.21, 3.87, 46.07], [-2.59, 7.21, 44.42], [-1.29, 5.84, 43.82], [-6.79, 3.71, 43.82], [0.01, 4.47, 43.21], [-6.36, 3.56, 41.56], [-1.06, 7.86, 40.96], [0.43, 4.31, 40.96], [0.24, 6.49, 40.35], [-4.14, 8.41, 38.7], [-2.84, 7.04, 38.1], [0.66, 6.33, 38.1], [-1.53, 5.68, 37.49], [1.06, 6.11, 35.82], [-6.58, 3.38, 35.45], [-1.12, 5.52, 35.22], [-1.1, 7.82, 34.97], [-0.98, 5.81, 33.0], [-4.84, 8.59, 32.58], [-1.27, 7.95, 32.79], [-5.81, 3.79, 31.36], [-6.24, 8.22, 52.81], [2.15, 5.49, 52.37], [-8.26, 7.55, 52.26], [-8.44, 9.84, 51.89], [-8.05, 7.42, 49.99], [-6.7, 6.1, 49.47], [-8.2, 9.65, 49.54], [1.65, 3.35, 48.95], [-7.81, 9.44, 47.28], [-6.51, 8.07, 46.68], [1.98, 3.11, 46.68], [1.78, 5.29, 46.07], [-9.59, 8.63, 44.42], [-8.28, 7.26, 43.82], [2.2, 5.13, 43.82], [-6.98, 5.89, 43.21], [2.63, 4.97, 41.56], [-8.06, 9.28, 40.96], [-6.56, 5.73, 40.96], [-6.76, 7.91, 40.35], [0.86, 4.16, 38.7], [-9.83, 8.46, 38.1], [-6.33, 7.75, 38.1], [-8.53, 7.09, 37.49], [-5.98, 7.39, 35.8], [2.44, 4.78, 35.24], [-8.15, 6.8, 35.15], [-8.2, 9.06, 34.69], [-8.35, 6.7, 32.84], [0.46, 4.88, 31.89], [-8.28, 8.92, 32.5], [3.35, 5.84, 33.19]], "largest_force_eV_per_A": 0.022}, "notes_on_the_results": {"warnings": ["In r²SCAN's narrower gaps the two crystals' bands overlap, so charge that passes between them may make the offsets too small.", "The joined cell has rearranged, moving an atom of O in HgCdO₂ by 1.9 Å, and another search could end elsewhere."]}, "run_times": ["structure search with the learned potential PET-MAD and D3 (224 atoms): 523 s on 16 vCPUs (AMD EPYC).", "r²SCAN+rVV10 potentials and edges of a bulk crystal in our DFT code, 2 runs (4 atoms): 4 to 7 s each on 16 vCPUs (AMD EPYC, Intel Xeon).", "HSE06 band edges of a bulk crystal in our DFT code, 2 runs (4 atoms): 6 to 9 s each on 16 vCPUs (AMD EPYC).", "r²SCAN+rVV10 relaxation of a slab in our DFT code, 5 runs (96 to 224 atoms): 62 to 3,227 s each on 16 vCPUs (AMD EPYC).", "r²SCAN+rVV10 single point of a slab in our DFT code, 5 runs (96 to 224 atoms): 66 to 494 s each on 16 vCPUs (AMD EPYC, Intel Xeon)."]}